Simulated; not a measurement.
{"material": "F-43m GaP(110) on P4mm PbTiO₃(100)", "family": "junctions of semiconductors and insulators", "design": {"substrate": "PbTiO3", "film": "GaP", "fit": 1}, "method": "One abrupt interface between two stoichiometric slabs in vacuum, at 0 K, with the film strained to the substrate. Indices are on the axes of each space group's standard setting. Each crystal was relaxed beforehand in r²SCAN+rVV10 in VASP. The learned potential PET-MAD ranked its faces and endings, and with D3 chose the arrangement, and but for magnetic metals and some other magnets set the film's thinning and inner displacements and each slab's far face, which DFT holds as they are. r²SCAN+rVV10 in our DFT code (PAW, 480 eV, dipole correction) relaxed up to 6 Å on each side of the interface, and the same atoms of each slab alone, for up to three pairs of endings. The values are those of the pair with the highest work of separation less the cost of its two cuts, which is the potential's less what the bare slabs gain in DFT. Band edges are those of the unstrained bulk crystals in HSE06, plus any spin–orbit shift from r²SCAN in VASP, lined up by the atoms' potentials in each slab's middle, and followed to the interface along any field there.", "check_against_measurements": {"summary": "The valence offsets were compared with published measurements on 103 pairs, whatever face was measured, and the conduction offsets on 40, many of them derived from measured gaps. They were 0.91 and 0.93 eV off (root mean square). Half of the valence offsets were within 0.38 eV, but 19 missed by over 1 eV, and the worst by 3.9 eV. Sorted afterwards, those with a face that is said to be made neutral by a partly filled plane, or with a warning of a field, did no better than predicting no change, and those with a gap of over 6 eV were about 1.2 eV off. The work and the dipole are unchecked. About a fifth of the library was added after this comparison: most of its magnets, ordered alloys and semimetals, every crystal of over 24 atoms, and those with Pr, Nd or a noble gas.", "properties": {"valence offset": {"bar": "missed, with a mean error in a change of 0.92 eV, against a bar of 0.35 and 1.76 for predicting no change", "least_change_taken_as_resolved": "0.95 eV"}, "conduction offset": {"bar": "missed, with a mean error in a change of 0.70 eV, against a bar of 0.35 and 1.42 for predicting no change", "least_change_taken_as_resolved": "0.95 eV"}}}, "known_limit": "Our DFT code often warns that a k-mesh, which is shifted off Γ, lacks the crystal's symmetry. For 107 bulk crystals with that warning, the HSE06 gaps were within 0.1 eV of VASP's. Its effect on the slabs is untested.", "warnings": ["Nothing tests how far the two crystals would react in time, or whether this interface could be grown. Other faces, endings or oxygen contents can give very different values."], "substrate": {"formula": "PbTiO3", "space_group": "P4mm", "lattice_lengths_A": [3.895, 3.895, 4.133], "face": "(100)", "cells_in_the_ending": 1, "outer_planes_before_relaxing": "TiO₂, PbO at 1.9 Å", "on_the_relaxed_bare_face": "each element's outermost atom lies at a depth of 0.0 Å for O, 0.2 Å for Ti and 1.7 Å for Pb", "hse06_gap_eV": 2.86, "r2scan_rvv10_gap_without_spin_orbit_coupling_eV": 2.0, "spin_orbit_coupling_included": true, "bare_ionisation_energy_eV": 6.21, "bare_electron_affinity_eV": 3.35}, "film": {"formula": "GaP", "space_group": "F-43m", "lattice_lengths_A": [5.434, 5.434, 5.434], "face": "(110)", "cells_in_the_ending": 1, "outer_planes_before_relaxing": "GaP, GaP at 1.9 Å", "on_the_relaxed_bare_face": "each element's outermost atom lies at a depth of 0.0 Å for P and 0.6 Å for Ga", "note": "The lattice lengths are the unstrained crystal's, and the bare levels the strained film's.", "hse06_gap_eV": 2.21, "r2scan_rvv10_gap_without_spin_orbit_coupling_eV": 1.79, "spin_orbit_coupling_included": true, "bare_ionisation_energy_eV": 5.78, "bare_electron_affinity_eV": 3.57}, "fit": "3 cells of GaP(110) on 4 of PbTiO₃(100), with [1-10] along [010], in 64.4 Å² and 160 atoms; the film is strained by +1.4% and +1.4% in the plane and −0.6% along its normal", "values": {"valence_offset_eV": 1.12, "conduction_offset_eV": 0.48, "work_of_separation_J_per_m2": 0.77, "shortest_distance_across_A": 1.99, "interface_dipole_eV": 0.7, "alignment": "staggered (type II), with the lower conduction edge in PbTiO₃ and the higher valence edge in GaP"}, "standard_errors": {}, "definitions": {"valence_offset_eV": "The film's valence edge less the substrate's.", "conduction_offset_eV": "The film's conduction edge less the substrate's.", "work_of_separation_J_per_m2": "The energy to part the interface into two relaxed slabs, with the film still strained.", "shortest_distance_across_A": "The shortest distance between an atom of the substrate and one of the film.", "interface_dipole_eV": "How far joining raises the film's levels against the substrate's, from where a common vacuum level puts them."}, "search": ["the learned potential PET-MAD, with D3's dispersion, relaxed 32 placings of 2 pairs of endings, and has a work of separation of 0.72 J/m² for this one", "PbTiO₃ ends, before relaxing and in one cell of its face, in TiO₂, PbO at 1.9 Å", "GaP ends, before relaxing and in one cell of its face, in GaP, GaP at 1.9 Å"], "other_endings": ["in the same DFT with PbTiO₃ ending in PbO, TiO₂ at 1.9 Å, which ranks 0.33 J/m² behind: valence offset +0.64 eV, conduction offset −0.01 eV, dipole +1.28 eV and work of separation 0.45 J/m², with a bare ionisation energy of 5.13 eV for PbTiO₃ and Ga–O nearest across (its joined cell's furthest atom, of O, moved 1.08 Å; less sure, for the start of a reaction or of mixing)"], "bonding": "shortest distance across 1.99 Å (Ga–O, the film's atom first); contacts within 1.17 times their covalent radii and 0.7 Å of both atoms' shortest: Ga–O 3.1 per nm² at 1.99–2.14 Å, P–Ti 4.7 per nm² at 2.56–2.79 Å", "structure": {"cell_A": [[3.895, 0.0, 0.0], [0.0, 16.532, 0.0], [0.0, 0.0, 50.4]], "symbols": "Pb O Ti O O Pb O Ti O O Pb O Ti O O Pb O Ti O O Pb O Ti O O Pb O Ti O O Pb O Ti O O Pb O Ti O O Pb O Ti O O Pb O Ti O O Pb O Ti O O Pb O Ti O O Pb O Ti O O Pb O Ti O O Pb O Ti O O Pb O Ti O O Pb O Ti O O Pb O Ti O O Pb O Ti O O Pb O Ti O O Ga P Ga P Ga P Ga P Ga P Ga P Ga P Ga P Ga P Ga P Ga P Ga P Ga P Ga P Ga P Ga P Ga P Ga P Ga P Ga P Ga P Ga P Ga P Ga P Ga P Ga P Ga P Ga P Ga P Ga P", "substrate_atoms": 100, "positions_from_the_learned_potential_A": [[0.01, 16.36, 6.63], [1.95, 2.58, 6.62], [1.95, 2.21, 8.47], [1.94, 0.44, 8.48], [3.89, 2.58, 8.5], [0.01, 16.52, 10.49], [1.94, 2.56, 10.47], [1.95, 2.23, 12.4], [1.95, 0.44, 12.4], [0.0, 2.54, 12.4], [0.0, 0.02, 14.35], [1.95, 2.54, 14.35], [1.95, 2.23, 16.3], [1.95, 0.44, 16.3], [0.0, 2.54, 16.3], [0.0, 0.02, 18.25], [1.95, 2.54, 18.25], [1.95, 2.16, 20.16], [1.95, 0.41, 20.15], [0.0, 2.52, 20.14], [3.89, 0.08, 22.28], [1.95, 2.5, 22.08], [1.95, 2.32, 24.01], [1.95, 0.56, 24.08], [0.0, 2.56, 24.01], [0.01, 3.96, 6.63], [1.95, 6.71, 6.62], [1.95, 6.35, 8.47], [1.94, 4.57, 8.48], [3.89, 6.71, 8.5], [0.01, 4.12, 10.49], [1.94, 6.69, 10.47], [1.95, 6.36, 12.4], [1.95, 4.58, 12.4], [0.0, 6.68, 12.4], [0.0, 4.15, 14.35], [1.95, 6.68, 14.35], [1.95, 6.36, 16.3], [1.95, 4.58, 16.3], [0.0, 6.68, 16.3], [0.0, 4.15, 18.25], [1.95, 6.68, 18.25], [1.95, 6.34, 20.15], [1.95, 4.6, 20.14], [3.89, 6.73, 20.18], [0.01, 4.11, 22.13], [1.94, 6.66, 22.11], [1.95, 6.36, 23.91], [1.95, 4.63, 23.72], [0.0, 6.37, 24.62], [0.01, 8.09, 6.63], [1.95, 10.85, 6.62], [1.95, 10.48, 8.47], [1.94, 8.7, 8.48], [3.89, 10.84, 8.5], [0.01, 8.25, 10.49], [1.94, 10.82, 10.47], [1.95, 10.5, 12.4], [1.95, 8.71, 12.4], [0.0, 10.81, 12.4], [0.0, 8.28, 14.35], [1.95, 10.81, 14.35], [1.95, 10.5, 16.3], [1.95, 8.71, 16.3], [0.0, 10.81, 16.3], [0.0, 8.28, 18.25], [1.95, 10.81, 18.25], [1.96, 10.65, 20.22], [1.94, 8.8, 20.26], [3.89, 10.77, 20.25], [0.02, 8.49, 21.86], [1.94, 10.75, 22.27], [1.94, 10.22, 24.12], [1.94, 8.51, 23.88], [0.0, 10.78, 24.45], [0.01, 12.23, 6.63], [1.95, 14.98, 6.62], [1.95, 14.61, 8.47], [1.94, 12.84, 8.48], [3.89, 14.98, 8.5], [0.01, 12.38, 10.49], [1.94, 14.96, 10.47], [1.95, 14.63, 12.4], [1.95, 12.84, 12.4], [0.0, 14.94, 12.4], [0.0, 12.41, 14.35], [1.95, 14.94, 14.35], [1.95, 14.63, 16.3], [1.95, 12.84, 16.3], [0.0, 14.94, 16.3], [0.0, 12.41, 18.25], [1.95, 14.94, 18.25], [1.92, 14.61, 20.2], [1.94, 12.8, 20.22], [0.01, 14.89, 20.17], [3.89, 12.51, 22.54], [1.95, 14.95, 22.13], [1.94, 14.67, 24.04], [1.95, 12.91, 24.1], [0.0, 14.9, 24.0], [1.96, 7.95, 43.19], [0.01, 6.82, 43.78], [0.01, 5.57, 41.76], [1.96, 9.72, 41.69], [1.96, 8.32, 39.76], [0.01, 6.94, 39.8], [0.01, 5.58, 37.88], [1.95, 9.72, 37.88], [1.95, 8.33, 35.97], [0.01, 6.97, 35.97], [0.01, 5.58, 34.06], [1.95, 9.72, 34.06], [1.95, 8.33, 32.15], [0.01, 6.97, 32.15], [0.01, 5.6, 30.21], [1.95, 9.68, 30.21], [1.96, 8.19, 28.33], [0.01, 6.84, 28.19], [0.01, 5.28, 26.3], [1.96, 9.75, 26.61], [1.96, 13.46, 43.19], [0.01, 12.33, 43.78], [0.01, 11.08, 41.76], [1.96, 15.24, 41.69], [1.96, 13.83, 39.76], [0.01, 12.45, 39.8], [0.01, 11.09, 37.88], [1.95, 15.23, 37.88], [1.95, 13.84, 35.97], [0.01, 12.48, 35.97], [0.01, 11.09, 34.06], [1.95, 15.23, 34.06], [1.95, 13.84, 32.15], [0.01, 12.48, 32.15], [0.01, 11.07, 30.19], [1.95, 15.24, 30.27], [1.96, 13.85, 28.36], [0.01, 12.55, 28.28], [0.01, 10.95, 26.54], [1.95, 15.33, 26.52], [1.96, 2.44, 43.19], [0.01, 1.31, 43.78], [0.01, 0.06, 41.76], [1.96, 4.21, 41.69], [1.96, 2.81, 39.76], [0.01, 1.43, 39.8], [0.01, 0.07, 37.88], [1.95, 4.21, 37.88], [1.95, 2.82, 35.97], [0.01, 1.46, 35.97], [0.01, 0.07, 34.06], [1.95, 4.21, 34.06], [1.95, 2.82, 32.15], [0.01, 1.46, 32.15], [0.01, 0.05, 30.29], [1.95, 4.26, 30.29], [1.96, 2.93, 28.38], [0.01, 1.59, 28.49], [0.01, 16.46, 26.95], [1.95, 3.92, 26.3]], "relaxed_positions_A": [[0.01, 16.36, 6.63], [1.95, 2.58, 6.62], [1.95, 2.21, 8.47], [1.94, 0.44, 8.48], [3.89, 2.58, 8.5], [0.01, 16.52, 10.49], [1.94, 2.56, 10.47], [1.95, 2.23, 12.4], [1.95, 0.44, 12.4], [0.0, 2.54, 12.4], [0.0, 0.02, 14.35], [1.95, 2.54, 14.35], [1.95, 2.23, 16.3], [1.95, 0.44, 16.3], [0.0, 2.54, 16.3], [0.0, 0.02, 18.25], [1.95, 2.54, 18.25], [1.95, 2.16, 20.17], [1.95, 0.4, 20.16], [0.0, 2.52, 20.14], [3.89, 0.08, 22.31], [1.95, 2.5, 22.09], [1.95, 2.33, 24.02], [1.95, 0.56, 24.1], [0.0, 2.57, 24.01], [0.01, 3.96, 6.63], [1.95, 6.71, 6.62], [1.95, 6.35, 8.47], [1.94, 4.57, 8.48], [3.89, 6.71, 8.5], [0.01, 4.12, 10.49], [1.94, 6.69, 10.47], [1.95, 6.36, 12.4], [1.95, 4.58, 12.4], [0.0, 6.68, 12.4], [0.0, 4.15, 14.35], [1.95, 6.68, 14.35], [1.95, 6.36, 16.3], [1.95, 4.58, 16.3], [0.0, 6.68, 16.3], [0.0, 4.15, 18.25], [1.95, 6.68, 18.25], [1.95, 6.35, 20.15], [1.95, 4.6, 20.14], [3.9, 6.73, 20.19], [0.0, 4.11, 22.13], [1.95, 6.68, 22.12], [1.95, 6.38, 23.92], [1.95, 4.64, 23.72], [0.0, 6.38, 24.63], [0.01, 8.09, 6.63], [1.95, 10.85, 6.62], [1.95, 10.48, 8.47], [1.94, 8.7, 8.48], [3.89, 10.84, 8.5], [0.01, 8.25, 10.49], [1.94, 10.82, 10.47], [1.95, 10.5, 12.4], [1.95, 8.71, 12.4], [0.0, 10.81, 12.4], [0.0, 8.28, 14.35], [1.95, 10.81, 14.35], [1.95, 10.5, 16.3], [1.95, 8.71, 16.3], [0.0, 10.81, 16.3], [0.0, 8.28, 18.25], [1.95, 10.81, 18.25], [1.95, 10.63, 20.21], [1.95, 8.79, 20.24], [3.89, 10.77, 20.25], [0.0, 8.49, 21.87], [1.95, 10.75, 22.25], [1.95, 10.24, 24.1], [1.95, 8.53, 23.87], [0.0, 10.76, 24.42], [0.01, 12.23, 6.63], [1.95, 14.98, 6.62], [1.95, 14.61, 8.47], [1.94, 12.84, 8.48], [3.89, 14.98, 8.5], [0.01, 12.38, 10.49], [1.94, 14.96, 10.47], [1.95, 14.63, 12.4], [1.95, 12.84, 12.4], [0.0, 14.94, 12.4], [0.0, 12.41, 14.35], [1.95, 14.94, 14.35], [1.95, 14.63, 16.3], [1.95, 12.84, 16.3], [0.0, 14.94, 16.3], [0.0, 12.41, 18.25], [1.95, 14.94, 18.25], [1.95, 14.61, 20.21], [1.95, 12.8, 20.22], [0.0, 14.89, 20.17], [3.89, 12.51, 22.49], [1.95, 14.95, 22.14], [1.94, 14.62, 24.05], [1.95, 12.87, 24.1], [0.0, 14.88, 24.02], [1.95, 7.95, 43.21], [0.01, 6.82, 43.8], [0.01, 5.57, 41.78], [1.96, 9.73, 41.7], [1.96, 8.32, 39.78], [0.01, 6.95, 39.82], [0.01, 5.58, 37.9], [1.95, 9.72, 37.9], [1.95, 8.33, 35.99], [0.01, 6.97, 35.99], [0.01, 5.58, 34.08], [1.95, 9.72, 34.08], [1.95, 8.33, 32.17], [0.01, 6.97, 32.17], [0.01, 5.6, 30.23], [1.95, 9.68, 30.22], [1.95, 8.19, 28.34], [0.01, 6.84, 28.2], [0.0, 5.29, 26.3], [1.95, 9.75, 26.62], [1.95, 13.46, 43.21], [0.01, 12.33, 43.8], [0.01, 11.08, 41.78], [1.96, 15.24, 41.7], [1.96, 13.83, 39.78], [0.01, 12.46, 39.82], [0.01, 11.09, 37.9], [1.95, 15.23, 37.9], [1.95, 13.84, 35.99], [0.01, 12.48, 35.99], [0.01, 11.09, 34.08], [1.95, 15.23, 34.08], [1.95, 13.84, 32.17], [0.01, 12.48, 32.17], [0.01, 11.07, 30.21], [1.95, 15.25, 30.28], [1.95, 13.86, 28.38], [0.01, 12.55, 28.29], [0.0, 10.95, 26.55], [1.95, 15.3, 26.52], [1.95, 2.44, 43.21], [0.01, 1.31, 43.8], [0.01, 0.06, 41.78], [1.96, 4.22, 41.7], [1.96, 2.81, 39.78], [0.01, 1.44, 39.82], [0.01, 0.07, 37.9], [1.95, 4.21, 37.9], [1.95, 2.82, 35.99], [0.01, 1.46, 35.99], [0.01, 0.07, 34.08], [1.95, 4.21, 34.08], [1.95, 2.82, 32.17], [0.01, 1.46, 32.17], [0.01, 0.06, 30.29], [1.95, 4.26, 30.3], [1.95, 2.93, 28.38], [0.01, 1.58, 28.47], [0.01, 16.46, 26.9], [1.95, 3.93, 26.3]], "largest_force_eV_per_A": 0.033}, "run_times": ["structure search with the learned potential PET-MAD and D3 (160 atoms): 403 s on 16 vCPUs (AMD EPYC).", "r²SCAN+rVV10 potentials and edges of a bulk crystal in our DFT code, 2 runs (2 to 5 atoms): 3 to 4 s each on 16 vCPUs (AMD EPYC).", "HSE06 band edges of a bulk crystal in our DFT code, 2 runs (2 to 5 atoms): 8 to 10 s each on 16 vCPUs (AMD EPYC, Intel Xeon).", "r²SCAN+rVV10 relaxation of a slab in our DFT code, 5 runs (60 to 160 atoms): 26 to 339 s each on 16 vCPUs (AMD EPYC).", "r²SCAN+rVV10 single point of a slab in our DFT code, 5 runs (60 to 160 atoms): 31 to 206 s each on 16 vCPUs (AMD EPYC)."]}